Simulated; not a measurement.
{"film": "amorphous In–Sn oxide (In:Sn = 9:1)", "defect": "an oxygen vacancy", "series": "Oxygen vacancies in amorphous In–Sn oxide (In:Sn = 9:1), from site to site", "method": "Plane-wave PAW DFT in our DFT code, at the one k-point (¼, ¼, ¼) and at the film's own fixed lattice. r²SCAN found the structures, with the middle of a smooth cutoff at 330 eV in the searches and then at 540 eV. HSE06, DD-PBE0 and HISS are single points at those structures, at 510 eV. DD-PBE0 has 1/ε∞ = 0.242 of exact exchange, by the film's calculated ε∞, and HISS is a double range-separated hybrid. An even number of electrons was relaxed without spin, and then tested for a lower magnetic state in r²SCAN, but in the hybrids only at saddles with a narrow gap. \"HSE06, relaxed\" is no single point, but has each structure converged again in HSE06. At each charge DFT relaxed starting structures about the site, and for a full shell that stayed there a learned potential proposed more. The lowest form at the site was taken, which needn't be the lowest in the cell. Where hops were searched, it then settled, step by step, into any lower minimum that it reaches with its electrons kept, either over less than 0.2 eV or, if that minimum is no hop away, by a way no higher than its lowest hop. Values are for the settled form unless they say otherwise. A vacancy lies at that O site of the perfect film which is left over when all O are matched to those by the least movement, so it can move while trapped electrons stay on some of the same metals. An ionised one often settles at another site, and its main level then includes that move. Annealing, which wasn't done, would let an ionised one find lower sites and the glass close up further about it, and so raise its levels. Where no other start held two electrons, some moved metals or an O by 1 to 3 Å to make room for them, and how fast such a form arises is unknown. A hop moves an O or H by over 1.5 Å to another site, or changes what an H is bonded to. It keeps any trapped electrons at every minimum and saddle on its way, and in r²SCAN has a barrier back of at least 0.15 eV. Its barrier is r²SCAN's highest saddle over the start, with no zero-point energy or correction for images. Where it has several, those within 0.1 eV of that one were tested too, and some lower ones, as where its prefactor is large. Its rate adds the waiting time over any of them that lengthens the wait by a quarter or more in some method. An untested one may still be the slowest. A rate is along that one way, and counts no time in any minimum but the start. A hop's end may fall further. A single hop may be undone, so these aren't the activation energies of diffusion. Climbing-image nudged elastic bands (NEBs) ran towards the likeliest neighbouring minima. A saddle was sought at each hump, and any that converged was relaxed down both sides, until saddles, or NEBs with no hump, joined the two ends, or a few rounds had run. The lowest hops found are given, with each sort of end in turn. Rates are from harmonic transition-state theory with quantum modes and no thermal expansion, times Skodje and Truhlar's tunnelling factor for a parabolic barrier. A prefactor is one saddle's rate divided by exp(−barrier/kT), so it includes the zero-point energy, which the barrier leaves out. Every method's rate has r²SCAN's prefactor, in which any other mode within 15 cm⁻¹ of zero counts as 15. The modes are the whole cell's, at the lower cutoff. Structures and charges are r²SCAN's. A metal counts as bonded to O and to H within 2.65 and 2.45 Å for In and 2.6 and 2.35 Å for Sn. A bond to O is broken or made if it passes that by 0.15 Å on both sides. Coordinates are in Å from the O, the vacant site, the H or the middle of two H.", "film's_making": "The film is modelled by 6 cubic and periodic cells of 153 atoms, with no surface and no hydrogen of their own. They're fully oxidised (In at +3, Sn at +4), so no cation dopes them, and they have no carriers. A learned potential cooled each from a melt, at 30 K/ps from 1,900 to 700 K, at no pressure. Its cations began mixed at random, and cells so small can't show whether they would separate. 6 more of this film's cells were dropped for beginning to crystallise. r²SCAN relaxed the cells to zero pressure, though a cube keeps a shear stress, mostly of 1 to 2 GPa, and aged them: it put a vacancy (neutral, and +2) or a proton at each O, or a hydride beside each metal atom, relaxed, undid that and relaxed again, and kept forms that were over 0.04 eV lower with no O–O or metal–metal bond. A wider search can still find lower ones. A sputtered or ALD film isn't made so, and its structure may differ.", "known_errors": "A random sample of defects was repeated, across some tens of amorphous oxides of In or Sn with various other cations. At the same structures, 55 r²SCAN barriers differed in VASP by 0.04 eV (root mean square; 5% of their mean). Against the RPA at the same structures, 227 barriers differed by 14% of their mean in r²SCAN, 8% in HSE06, 7% in DD-PBE0 and 18% in HISS (root mean squares). On average r²SCAN's were 7% lower, and HISS's 7% higher. The following tests are of the same methods in amorphous In–Ga–Zn oxides, and not in this film. At 34 sites r²SCAN's search was repeated with twice the effort and another seed. Of their 50 lowest barriers, 37 stayed within 0.05 eV. The rest moved by a median of 24%, and three several-fold, mostly as the defect began in another form. At the full cutoff and with opposite finite differences, 12 hops' r²SCAN prefactors moved by 0.08 of a decade (root mean square; 20%), but the harmonic approximation itself wasn't tested. Converged again in cells eight times as large, in r²SCAN at the lower cutoff, 61 barriers moved by 0.10 eV (root mean square; 12% of their mean), and most where the defect rearranges the film widely. Nine more had saddles whose filled level lay over r²SCAN's conduction edge or within 0.3 eV of it, and at least four of those ionised. Even with their electrons kept at the defect, the nine fell by 25% on average (17% in HSE06 at those structures), and two by over 75%. ", "lab_check": "Nothing that this method gives for defects in this film has been checked against measurements. Against six measured amorphous oxides with Sn or Mg, HSE06's gaps were on average 31% too narrow, and HISS's and DD-PBE0's 12 and 15% off (root mean squares). What follows is of the same method in oxides of In, Ga and Zn alone. We found no measured barrier or rate that is known to be this defect's, so these values are unchecked. Models of films' anneals and transistors' drift that were built on like calculations have missed their tests against measurements.", "cell": {"atoms": "In54 Sn6 O93", "side_Å": 12.64, "film's_density_g/cm³": 6.94}, "site": "cell 6, site 80 (In4), an O that was chosen at random, apart from its cell's others, but its defect then led to a lower form of the cell, in which it needn't be a typical one", "charges": [{"charge": "+2", "start": {"vacant_O_site_in_the_perfect_film": {"its_metals_(and_how_many_O_each_has)": "In at 2.18 Å (6 O), In at 2.22 Å (6 O), In at 2.25 Å (6 O), In at 2.29 Å (7 O)", "Bader_charge_e": -1.27, "electron's_potential_energy_over_the_mean_at_O_eV": 0.26}}, "search": "10 relaxations at neighbouring places, 7 NEBs and 7 saddles", "hops": [{"hop": "the vacancy moves", "saddles_on_the_way": 1, "film's_change": {"furthest_move": "O by 1.95 Å", "move_over_0.5_Å": "4 O and 1 In", "bonds_broken": "6 In–O", "bonds_made": "6 In–O"}, "saddle": {"its_unstable_mode_moves_most": "O", "moving_O's_metals": "In at 2.06 Å (6 O), In at 2.12 Å (6 O), In at 2.27 Å (7 O)", "atoms_within_3.5_Å_of_the_moving_O_xyz": "O 0.00 0.00 0.00; In -1.37 -1.51 -0.31; In 0.25 1.70 -1.25; In 0.48 0.48 2.17; O 1.57 1.94 0.50; O -0.71 -1.63 1.96; O 2.27 -0.50 1.54; O -0.06 -2.00 -1.95; In 2.16 -1.86 -0.05; O -1.97 1.81 -1.06; In -2.55 1.54 1.03; O -3.04 -0.54 0.83; O -1.65 0.76 2.83", "imaginary_wavenumber_cm⁻¹": 105}, "end": {"metals_about_the_emptied_site": "In4"}, "end_over_the_start_eV": {"r²SCAN": -0.43, "HSE06": -0.47, "DD-PBE0": -0.46, "HISS": -0.52, "HSE06, relaxed": -0.47}, "barrier_eV": {"r²SCAN": 0.43, "HSE06": 0.41, "DD-PBE0": 0.42, "HISS": 0.41, "HSE06, relaxed": 0.38}, "barrier's_range_across_methods": {"eV": 0.05, "percent_of_their_mean": 12}, "zero-point_change_eV": 0.01, "rates": {"100 °C": {"prefactor_THz": 12.0, "log10_of_the_rate_per_second": {"r²SCAN": 7.3, "HSE06": 7.5, "DD-PBE0": 7.4, "HISS": 7.6, "HSE06, relaxed": 7.9}, "range_in_decades": 0.6}, "250 °C": {"prefactor_THz": 13.0, "log10_of_the_rate_per_second": {"r²SCAN": 9.0, "HSE06": 9.1, "DD-PBE0": 9.1, "HISS": 9.2, "HSE06, relaxed": 9.4}, "range_in_decades": 0.5}, "400 °C": {"prefactor_THz": 13.0, "log10_of_the_rate_per_second": {"r²SCAN": 9.9, "HSE06": 10.0, "DD-PBE0": 10.0, "HISS": 10.1, "HSE06, relaxed": 10.3}, "range_in_decades": 0.4}}}, {"hop": "the vacancy moves", "saddles_on_the_way": 2, "film's_change": {"furthest_move": "O by 2.47 Å", "move_over_0.5_Å": "5 O", "bonds_broken": "6 In–O", "bonds_made": "5 In–O"}, "saddle": {"its_unstable_mode_moves_most": "O", "moving_O's_metals": "In at 2.03 Å (5 O), In at 2.05 Å (6 O), In at 2.21 Å (6 O)", "atoms_within_3.5_Å_of_the_moving_O_xyz": "O 0.00 0.00 0.00; In -1.01 -1.29 -1.20; In -0.81 1.58 1.03; In 2.07 0.09 -0.77; O 1.30 2.06 -0.33; O -0.92 -2.27 0.80; O 0.89 -1.20 -2.22; O 2.62 -0.47 1.23; In 1.05 -1.99 2.04; O -1.62 0.26 2.56; O -2.79 -0.23 -1.62; O 0.56 1.85 2.64", "imaginary_wavenumber_cm⁻¹": 51}, "end": {"metals_about_the_emptied_site": "In4"}, "end_over_the_start_eV": {"r²SCAN": 0.6, "HSE06": 0.51, "DD-PBE0": 0.52, "HISS": 0.44, "HSE06, relaxed": 0.53}, "barrier_eV": {"r²SCAN": 0.76, "HSE06": 0.56, "DD-PBE0": 0.58, "HISS": 0.39, "HSE06, relaxed": 0.6}, "barrier's_range_across_methods": {"eV": 0.37, "percent_of_their_mean": 64}, "zero-point_change_eV": 0.05, "rates": {"100 °C": {"prefactor_THz": 0.2, "log10_of_the_rate_per_second": {"r²SCAN": 1.1, "HSE06": 3.7, "DD-PBE0": 3.5, "HISS": 6.0, "HSE06, relaxed": 3.2}, "range_in_decades": 5.0}, "250 °C": {"prefactor_THz": 0.26, "log10_of_the_rate_per_second": {"r²SCAN": 4.1, "HSE06": 6.0, "DD-PBE0": 5.9, "HISS": 7.7, "HSE06, relaxed": 5.6}, "range_in_decades": 3.6}, "400 °C": {"prefactor_THz": 0.29, "log10_of_the_rate_per_second": {"r²SCAN": 5.8, "HSE06": 7.2, "DD-PBE0": 7.1, "HISS": 8.6, "HSE06, relaxed": 7.0}, "range_in_decades": 2.8}}, "notes": ["In HISS there is little or no barrier back, so the end wouldn't last."]}, {"hop": "the vacancy moves", "saddles_on_the_way": 1, "film's_change": {"furthest_move": "O by 2.60 Å", "move_over_0.5_Å": "4 O", "bonds_broken": "5 In–O", "bonds_made": "6 In–O"}, "saddle": {"its_unstable_mode_moves_most": "O", "moving_O's_metals": "In at 2.03 Å (5 O), In at 2.04 Å (5 O), In at 2.55 Å (7 O)", "atoms_within_3.5_Å_of_the_moving_O_xyz": "O 0.00 0.00 0.00; In -1.79 0.65 -0.71; In 1.69 0.27 1.12; In 0.36 -2.49 0.42; O 2.17 -1.32 -0.36; O 0.37 -1.35 2.22; O 0.82 1.03 -2.29; O -2.38 -0.43 1.12; In 1.66 -0.81 -2.39; O -1.49 -2.56 -0.86; O 0.67 2.91 0.85; In 1.59 2.56 -1.13; O -1.81 0.26 -2.79; O -1.91 2.80 -0.25; In -1.14 2.61 1.87; In -1.47 -0.67 3.09", "imaginary_wavenumber_cm⁻¹": 117}, "end": {"metals_about_the_emptied_site": "In4"}, "end_over_the_start_eV": {"r²SCAN": 0.27, "HSE06": 0.32, "DD-PBE0": 0.31, "HISS": 0.4, "HSE06, relaxed": 0.34}, "barrier_eV": {"r²SCAN": 1.65, "HSE06": 1.66, "DD-PBE0": 1.66, "HISS": 1.72, "HSE06, relaxed": 1.7}, "barrier's_range_across_methods": {"eV": 0.07, "percent_of_their_mean": 4}, "zero-point_change_eV": -0.01, "rates": {"100 °C": {"prefactor_THz": 11.0, "log10_of_the_rate_per_second": {"r²SCAN": -9.3, "HSE06": -9.4, "DD-PBE0": -9.4, "HISS": -10.1, "HSE06, relaxed": -9.9}, "range_in_decades": 0.9}, "250 °C": {"prefactor_THz": 11.0, "log10_of_the_rate_per_second": {"r²SCAN": -2.9, "HSE06": -3.0, "DD-PBE0": -3.0, "HISS": -3.5, "HSE06, relaxed": -3.3}, "range_in_decades": 0.6}, "400 °C": {"prefactor_THz": 11.0, "log10_of_the_rate_per_second": {"r²SCAN": 0.7, "HSE06": 0.6, "DD-PBE0": 0.6, "HISS": 0.2, "HSE06, relaxed": 0.3}, "range_in_decades": 0.5}}}]}], "note_on_the_runs": "A run of rough relaxations has up to four, with the time of all and the steps of the longest.", "run_times": ["rough r²SCAN relaxations of a search, in our DFT code, 3 runs (152 atoms): 157 to 1,183 s each on 4 vCPUs (AMD EPYC, Intel Xeon).", "rough r²SCAN bands, with their saddles and descents, in our DFT code, 7 runs (152 atoms): 167 to 3,032 s each on 4 vCPUs (AMD EPYC, Intel Xeon).", "r²SCAN saddle search and single point, in our DFT code, 3 runs (152 atoms): 204 to 389 s each on 8 vCPUs (AMD EPYC, Intel Xeon).", "single points in HSE06, DD-PBE0, HISS, with the search for lower states, in our DFT code, 6 runs (152 atoms): 36 to 61 s each on one H100.", "HSE06 saddle search and single point, in our DFT code, 3 runs (152 atoms): 27 to 44 s each on one H100.", "r²SCAN relaxation and single point, in our DFT code, 3 runs (152 atoms): 245 to 339 s each on 8 vCPUs (Intel Xeon).", "HSE06 relaxation and single point, in our DFT code, 3 runs (152 atoms): 19 to 29 s each on one H100.", "the whole cell's rough r²SCAN force constants, by finite differences, in our DFT code, 4 runs (152 atoms): 140 to 175 s each on one H100."]}